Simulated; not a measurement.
{"reaction": "TiI4 + (CH3)3CNH2 → Ti((CH3)3CNH)I3 + HI", "what": "Protolysis in the gas: the (CH3)3CNH of (CH3)3CNH2 takes the place of I on Ti, and that leaves with its H.", "about": "One reaction of two uncharged molecules in the gas. The first is a precursor for atomic layer or chemical vapour deposition, a fragment of one or the product of its earlier exchanges, and the other a co-reactant, etchant, by-product or radical that it may meet. Such reactions run where doses overlap, and are only analogues of those on a surface. The reaction was listed by rule, so the same pair may react faster in another way, and its molecules may never have been made. Each is taken as a monomer, though some, such as BH3 and many of Al's, dimerise. Formulas show which atoms are joined, and no multiple bonds.", "method": {"program": "PySCF 2.15.1, in Gaussian basis sets with density fitting. Elements beyond Kr have scalar-relativistic core potentials, and lighter ones no relativity.", "search": "The learned potential OrbMol-v2 searched each molecule's shapes, conformers and spins. It sought the path from random guesses with the bonds half made, and by drawing the free molecules together, and followed each saddle down on both sides. Isomers of one complex are taken to interconvert freely.", "structures": "The lowest few forms of each molecule and the lowest path's saddles were relaxed in ωB97X-D3(BJ), in def2-TZVP with def2-SVP on C and H. So were that path's intermediates, and the reactants' complex and the deepest one where the potential binds them by over 34 kJ/mol, in one whole spin. That functional also gave the harmonic vibrations (by finite differences), the dipoles, the Mayer bond orders and the Hirshfeld charges, whose free atoms are spherical, spin-restricted Hartree–Fock ones.", "energies": "Single points on those structures in def2-TZVPD, with no counterpoise correction. ωB97M-V is the main method, and each molecule has the spin that is lowest in it. Open shells are unrestricted, and so is a singlet saddle, pair's complex or molecule with a partly filled d shell, where ωB97X-D3(BJ) finds that lower. Those states were tested for stability only in that functional, from which the others start. The d⁰ molecules of Cr, Ru and Os were tested too, unless a doubt says otherwise, but are taken as open shells only where all four functionals prefer that by 8 kJ/mol or more, since exact exchange favours it. Other singlet molecules are restricted and untested. r²SCAN has no exact exchange, and usually puts barriers too low. Spin–orbit coupling is left out, but for the levels of free O, OH and halogen atoms, which are from separate first-order PBE0 runs in our DFT code.", "thermal_terms": "Ideal gases at 1 bar, of rigid rotors with unscaled harmonic vibrations, each in one conformer. The entropy of modes under about 100 cm⁻¹ is damped by Grimme's formula. All the methods share these terms.", "rates": "Transition-state theory from the free reactants over each saddle, with Eckart's tunnelling. That is in series with their meeting, as hard spheres 5 Å across, and with the products' parting, by detailed balance with such a meeting (or for a single product, with its falling apart at kT/h). They're forward rates, in the limit of high pressure, with any complex in a steady state. An error of 10 kJ/mol changes one eightfold at 300 °C. The shared entropies' error can be tenfold too, and isn't in the spread."}, "known_errors": ["Against measurements on small molecules, ωB97M-V missed three of our five marks. Its reaction enthalpies are off by 7 kJ/mol on average (8%) in 27 cases with no transition metal, which passed, and by 20 (24%) in 14 with one, which missed. Its 16 rates of abstraction are off threefold on average, which passed. Its 12 other rates are off twentyfold, and their changes between like cases by 106%, which missed. The worst are its only two of transition metals: Ti(NMe2)4 with NH3 is ten million times too slow, for no known reason, and Fe(CO)4 with H2, which changes spin, 20,000 times too fast. Its 20 activation energies are off by 7 kJ/mol (42%), which missed. In that order CCSD(T), which lacks that Ti case, is off by 6%, 16%, elevenfold, eightfold and 21%. Four more cases have no calculated rate. Nearly all the rates are of silanes and germanes, and none is of Mo, W, Ru, Rh or Ir, nor of an exchange between centres, a silylation, an addition to an oxo or a transfer of O.", "In 47 random cases with a rate, most of them small, a separate search from other random starts gave one over ten times higher in 1 (2%), by 300,000 times, and over ten times lower in 2.", "DFT refines only the potential's lowest saddle for a stage, unless that fails. "], "molecules": {"TiI4": {"spin": "singlet", "reacting_bonds": ["Ti–I 2.49 Å, order 1.33"], "dipole_D": 0.0, "symmetry_number": 12}, "(CH3)3CNH2": {"spin": "singlet", "reacting_bonds": ["H–N 1.02 Å, order 0.99"], "dipole_D": 1.29, "symmetry_number": 1}, "Ti((CH3)3CNH)I3": {"spin": "singlet", "reacting_bonds": ["Ti–N 1.81 Å, order 1.34"], "dipole_D": 4.04, "symmetry_number": 1}, "HI": {"spin": "singlet", "reacting_bonds": ["H–I 1.61 Å, order 0.99"], "dipole_D": 0.51, "symmetry_number": 1}}, "reaction_enthalpy_at_298_K_kJ_mol": {"ωB97M-V": 17.0, "PBE0-D3(BJ)": 30.0, "r²SCAN-D4": 33.8, "range": "16.8 kJ/mol, 62% of their mean size", "signs": "agree"}, "of_which_zero_point_kJ_mol": -16.2, "reaction_entropy_at_298_K_J_mol_K": -3.1, "ωB97M-V_reaction_free_energy_at_1_bar_kJ_mol": {"100 °C": 18.5, "200 °C": 19.2, "300 °C": 19.8, "400 °C": 20.3}, "paths": [{"whole_spin": "singlet", "tries": 208, "path": "The lowest found. A lower one may exist.", "stages": [{"imaginary_mode_cm-1": "970i", "enthalpy_over_the_free_reactants_at_298_K_kJ_mol": {"ωB97M-V": 44.8, "PBE0-D3(BJ)": 32.9, "r²SCAN-D4": 35.2, "range": "11.9 kJ/mol, 32% of their mean size", "signs": "agree"}, "of_which_zero_point_kJ_mol": -13.8, "entropy_at_298_K_J_mol_K": -164.2, "parting": ["Ti–I 3.86 Å, order 0.16", "H–N 1.38 Å, order 0.27"], "forming": ["Ti–N 1.93 Å, order 0.96", "H–I 1.83 Å, order 0.72"], "charge_on_the_first_reactants_atoms_e": -0.16, "structure_Å": "Ti 0.00 0.00 0.00; I -0.42 -0.46 -2.41; I 3.17 1.71 -1.40; I -0.43 2.38 0.58; I -1.64 -1.39 1.29; C 4.01 -0.73 1.45; H 4.53 -0.94 2.39; H 4.33 -1.47 0.70; H 4.31 0.27 1.09; C 2.49 -0.81 1.67; C 2.12 -2.20 2.20; H 1.04 -2.29 2.37; H 2.43 -2.99 1.49; H 2.64 -2.39 3.16; C 2.04 0.28 2.64; H 2.26 1.28 2.23; H 2.56 0.18 3.60; H 0.95 0.22 2.83; N 1.79 -0.60 0.36; H 2.03 -1.36 -0.28; H 2.42 0.43 -0.33"}], "lowest_complexes_found": [{"what": "the reactants' complex", "enthalpy_over_the_free_reactants_at_298_K_kJ_mol": {"ωB97M-V": -56.6, "PBE0-D3(BJ)": -59.0, "r²SCAN-D4": -40.6, "range": "18.4 kJ/mol, 35% of their mean size", "signs": "agree"}, "entropy_at_298_K_J_mol_K": -174.0, "parting": ["Ti–I 2.62 Å, order 1.14", "H–N 1.02 Å, order 0.93"], "forming": ["Ti–N 2.19 Å, order 0.56", "H–I 2.84 Å, order 0.00"], "charge_on_the_first_reactants_atoms_e": -0.27}]}], "rates": {"°C": [100, 200, 300, 400], "log10_rate_constant_cm3_per_molecule_and_s": {"ωB97M-V": [-21.1, -19.8, -19.0, -18.3], "PBE0-D3(BJ)": [-19.5, -18.6, -17.9, -17.4], "r²SCAN-D4": [-19.9, -18.8, -18.1, -17.6], "range": [1.6, 1.2, 1.1, 0.9]}, "ωB97M-V_log10_chance_per_collision": [-11.6, -10.3, -9.5, -8.9], "ωB97M-V_limited_at_300_°C_by": "a saddle", "ωB97M-V_tunnelling_factor_at_the_highest_saddle": [1.9, 1.5, 1.3, 1.2]}, "notes_on_the_results": {"doubts": ["TiI4 didn't converge in PW6B95-D3(BJ)."]}, "run_times": ["search over shapes, conformers and spins, with the learned potential OrbMol-v2, 4 runs (2 to 19 atoms): 7 to 47 s each on 4 vCPUs (AMD EPYC, Intel Xeon).", "ωB97X-D3(BJ) relaxations and vibrations, and single points in four functionals, in PySCF (5 atoms): 1,523 s on 8 vCPUs (Intel Xeon).", "ωB97X-D3(BJ) relaxations and vibrations, and single points in four functionals, in PySCF, 2 runs (2 to 16 atoms): 11 to 340 s each on 4 vCPUs (AMD EPYC).", "ωB97X-D3(BJ) relaxations and vibrations, and single points in four functionals, in PySCF (19 atoms): 2,146 s on 16 vCPUs (AMD EPYC).", "search for a reaction's path, with the learned potential OrbMol-v2, 2 runs (21 atoms): 872 to 880 s each on 16 vCPUs (AMD EPYC).", "ωB97X-D3(BJ) saddle search and vibrations, and single points in four functionals, in PySCF (21 atoms): 3,661 s on 16 vCPUs (AMD EPYC).", "ωB97X-D3(BJ) relaxation of a complex, its vibrations, and single points in four functionals, in PySCF (21 atoms): 4,239 s on 16 vCPUs (AMD EPYC)."]}